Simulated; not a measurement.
{"series": "Pairs of Ag on a site of Zn with a defect between the sites in wurtzite ZnO, at the charge 0", "what_changes": "the partner", "about": "These values are gathered from the members' own records, and the series may have further members that aren't given here. A pair of members is compared in the methods that have both. The methods disagree on it if two put it in opposite orders, each by more than any stated margin, and it's otherwise too close to tell if one is within that margin. Signs are counted likewise. A percentage is null where the mean size is within the margin. Agreement between methods doesn't show that they're right.", "quantities": [{"quantity": "the relaxation volume, in Å³", "methods_and_checks": ["Plane-wave PAW DFT, from supercells' stresses, with each method on its own lattice. Against measurements, and as a share of their mean size, HSE06 missed the volumes of 12 dopants in Si, Ge, GaAs and diamond by 20% on average, the pressure shifts of 16 levels in Si, Ge, GaAs and InP by 19%, and the traceless dipoles of 6 defects in Si and diamond by 26%, with every clear sign right. Most of those levels' shifts are largely the band's own. No other host was checked, and so no oxide or nitride."], "members": [{"member": "an interstitial H", "HSE06": 12.9, "DD-r²SCAN": 12.4, "r²SCAN": 12.3}, {"member": "an interstitial Li", "HSE06": 12.0, "DD-r²SCAN": 11.5, "r²SCAN": 11.7}], "agreement": {"margin": 0.7, "all methods": {"on_each_member's_sign": {"agree": 2, "disagree": 0}, "on_each_pair's_order": {"agree": 0, "disagree": 0, "too_close_to_tell": 1}}, "DD-r²SCAN against HSE06": {"on_each_member's_sign": {"agree": 2, "disagree": 0}, "on_each_pair's_order": {"agree": 1, "disagree": 0}, "mean_difference": -0.5, "mean_absolute_difference_as_percent_of_the_mean_size": 4.0, "mean_absolute_difference_in_changes_between_members_as_percent_of_their_mean_size": 0.0}, "r²SCAN against HSE06": {"on_each_member's_sign": {"agree": 2, "disagree": 0}, "on_each_pair's_order": {"agree": 0, "disagree": 0, "too_close_to_tell": 1}, "mean_difference": -0.45, "mean_absolute_difference_as_percent_of_the_mean_size": 3.6, "mean_absolute_difference_in_changes_between_members_as_percent_of_their_mean_size": 33.3}}}]}